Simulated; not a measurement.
{"formula": "Cs2AgP2O7", "space_group": "Cc", "property": "band gap", "method": {"name": "HSE06, without phonons or spin–orbit coupling", "program": "dft", "known_error": "We have no test on such magnets, and in our tests on 44 magnetic insulators of 3d metals HSE06 missed the measured gap by 0.7 eV on average."}, "notes": ["Whether the gap is direct is judged in the zone of the magnetic cell, which is twice as large as the crystal's primitive cell and folds its bands.", "The remaining notes are on the crystal's structure and ground state.", "r²SCAN can choose the wrong magnetic order, or give one to a crystal that really has none."], "structure": {"cell": {"a": 7.214, "b": 13.367, "c": 10.37, "beta": 109.05}, "sites": [["Cs", "4a", 0, 0.0401, 0], ["Cs", "4a", 0.1295, 0.2859, 0.6949], ["Ag", "4a", 0.0335, 0.3889, 0.1544], ["P", "4a", 0.2522, 0.208, 0.3788], ["P", "4a", 0.3897, 0.0014, 0.3518], ["O", "4a", 0.0632, 0.186, 0.4035], ["O", "4a", 0.0834, 0.4961, 0.3202], ["O", "4a", 0.2376, 0.0712, 0.7701], ["O", "4a", 0.2539, 0.2953, 0.2843], ["O", "4a", 0.3076, 0.113, 0.3], ["O", "4a", 0.4215, 0.005, 0.005], ["O", "4a", 0.4317, 0.2253, 0.5078]], "relaxed_in": "r²SCAN", "starting_structure": "a guess, made by putting other elements into another crystal's structure, and relaxing or resizing it with learned potentials"}, "values": {"band_gap_eV": 2.14, "gap_type": "direct", "least_direct_gap_eV": 2.14, "sizes_of_the_largest_moments_within_atomic_spheres_μB": {"Ag": 0.52}}, "ground_state": {"method": "r²SCAN", "program": "dft", "energy_above_hull_meV_per_atom": 0, "band_gap_eV": 0.79, "magnetic_order": "antiferromagnetic"}, "run_times": {"this_property": ["HSE06 single point with band energies (48 atoms, 6 k-points, bands at 6 k-points, spin-polarised): 89 s on 32 vCPUs (AMD EPYC)."]}}